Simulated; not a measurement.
{"formula": "Zr3Ti2Au3", "space_group": "P6_3/mcm", "property": "Bader charges", "method": {"name": "r²SCAN, with Bader's analysis of the density", "program": "our DFT code", "known_error": "In our tests on over 100 crystals, our DFT code's and VASP's mean charges of an element differed by 0.01 e in the median, and by about 0.3 e at most, in perchlorates, where our DFT code's match a calculation with all the electrons."}, "notes": ["A Bader charge is not an oxidation state: in a salt it's usually smaller, and in an alloy it also counts how the atoms share the space.", "Our own script averages the atoms' charges, and gives any maximum of the density on a bond between two like atoms of a non-metal or metalloid to those atoms.", "Electrons between the atoms, as in an electride, count as an atom's unless the density has a maximum there.", "The values leave out spin–orbit coupling."], "caution": "The crystal's structure or ground state is in some doubt; see the notes after the results.", "values": {"mean_charges_e": {"Zr": 1.34, "Ti": 1.16, "Au": -2.12}, "mean_basin_volumes_Å3": {"Zr": 17.0, "Ti": 11.4, "Au": 26.7}}, "structure": {"cell": {"a": 8.332, "c": 5.126}, "sites": [["Zr", "6g", 0.2479, 0, 0.25], ["Ti", "4d", "1/3", "2/3", 0], ["Au", "6g", 0.5967, 0, 0.25]], "relaxed_in": "r²SCAN", "starting_structure": "a guess, made by putting other elements into another crystal's structure, and relaxing or resizing it with learned potentials"}, "ground_state": {"method": "r²SCAN", "program": "our DFT code", "energy_above_hull_meV_per_atom": 12, "magnetic_order": "ferromagnetic"}, "notes_on_the_results": {"notes": ["The remaining notes are on the crystal's structure and ground state.", "DFT often gives a metal weak moments that the real one lacks, so this one's may not be real."]}, "run_times": {"this_property": ["Our DFT code, r²SCAN single point with Bader charges (16 atoms, 360 k-points, spin-polarised): 90 s on 16 vCPUs (Intel Xeon)."]}}